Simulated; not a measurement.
{"material": "P6₃/mmc NbSe₂(0001) on P-3m1 La₂O₃(0001)", "family": "metals on semiconductors and insulators", "design": {"substrate": "La2O3", "film": "NbSe2", "fit": 1}, "method": "One abrupt interface between two stoichiometric slabs in vacuum, at 0 K, with the film strained to the substrate. Indices are on the axes of each space group's standard setting. Each crystal was relaxed beforehand in r²SCAN+rVV10 in VASP. The learned potential PET-MAD ranked its faces and endings, and with D3 chose the arrangement, and but for magnetic metals and some other magnets set the film's thinning and inner displacements and each slab's far face, which DFT holds as they are. r²SCAN+rVV10 in our DFT code (PAW, 480 eV, dipole correction) relaxed up to 6 Å on each side of the interface, and the same atoms of each slab alone, for up to three pairs of endings. The values are those of the pair with the highest work of separation less the cost of its two cuts, which is the potential's less what the bare slabs gain in DFT. Band edges are those of the unstrained bulk crystals in HSE06, plus any spin–orbit shift from r²SCAN in VASP, lined up by the atoms' potentials in each slab's middle, and followed to the interface along any field there.", "check_against_measurements": {"summary": "The barriers were compared with published measurements on 249 pairs, whatever face was measured and with a pair's two barriers related by its measured gap, and were 0.45 eV off for electrons and 0.53 for holes (root mean square), with the largest misses on wide gaps. Their differences between two substrates under one metal beat predicting none, though for electrons only narrowly without the gaps of over 5 eV, but those between two metals on one substrate didn't: they were 0.44 eV off against 0.38, though 70% of those measured at 0.2 eV or more had the right sign. The works were compared with those of 62 pairs, mostly from liquid drops on ceramics or glass and then raised by 28% (the median by which the solid metals' calculated surface energies exceed their liquids' measured surface tensions), and were 0.76 J/m² too high on average, most of all on nitrides, SiC and diamond, and their differences were worse than predicting none (1.04 against 0.54 J/m²). The dipole is unchecked. Where two metals' barriers were calculated to differ by 0.65 eV or more, the measured difference was typically a third of that, so a ranking of metals is the calculation's, and may not hold in real contacts. The 25 electron barriers that were calculated at 0.6 eV or less, with 1.5 eV or more for holes, were 0.5 eV too low on average. About a fifth of the library was added after this comparison: most of its magnets, ordered alloys and semimetals, every crystal of over 24 atoms, and those with Pr, Nd or a noble gas. Eleven electron barriers with those metals, seven of them Cr's, were then 0.77 eV off, or 0.43 without Cr on BN, which was 2.2 eV too low. Three more were stopped unfinished.", "properties": {"electron barrier": {"bar": "missed, with an error in a change of substrate of 0.63 eV, against a bar of 0.40 and 1.31 for predicting no change", "least_change_taken_as_resolved": "0.65 eV"}, "hole barrier": {"bar": "missed, with an error in a change of substrate of 0.80 eV, against a bar of 0.40 and 1.71 for predicting no change", "least_change_taken_as_resolved": "0.8 eV"}}, "failed": {"a barrier's change between two metals on one substrate": "an error of 0.44 eV, against a bar of 0.40 and 0.38 for predicting no change", "work of separation": "an error in a change of 1.04 J/m², against a bar of 0.45 and 0.54 for predicting no change"}}, "known_limit": "Against measurements of liquid metals on crystals with a gap, this method's works of separation did worse than predicting no change. They are those of ideal, clean faces, and can be many times the measured ones, above all on diamond, SiC and nitrides.", "warnings": ["Nothing tests how far the two crystals would react in time, or whether this interface could be grown. Other faces, endings or oxygen contents can give very different values."], "substrate": {"formula": "La2O3", "space_group": "P-3m1", "lattice_lengths_A": [3.924, 3.924, 6.077], "face": "(0001)", "cells_in_the_ending": 1, "outer_planes_before_relaxing": "O, La at 0.7 Å, O at 2.1 Å", "on_the_relaxed_bare_face": "each element's outermost atom lies at a depth of 0.0 Å for O and 0.6 Å for La", "hse06_gap_eV": 5.27, "r2scan_rvv10_gap_without_spin_orbit_coupling_eV": 4.18, "spin_orbit_coupling_included": true, "bare_ionisation_energy_eV": 6.37, "bare_electron_affinity_eV": 1.09}, "film": {"formula": "NbSe2", "space_group": "P6_3/mmc", "lattice_lengths_A": [3.467, 3.467, 12.687], "face": "(0001)", "cells_in_the_ending": 1, "outer_planes_before_relaxing": "Se, Nb at 1.7 Å", "on_the_relaxed_bare_face": "each element's outermost atom lies at a depth of 0.0 Å for Se and 1.7 Å for Nb", "note": "The lattice lengths are the unstrained crystal's, and the bare levels the strained film's.", "bare_work_function_eV": 5.73}, "fit": "4 cells of NbSe₂(0001) on 3 of La₂O₃(0001), with [2-1-10] along [1-100], in 40.0 Å² and 69 atoms; the film is strained by −2.0% and −2.0% in the plane and +1.3% along its normal", "values": {"electron_barrier_eV": 4.4, "hole_barrier_eV": 0.87, "work_of_separation_J_per_m2": 0.4, "shortest_distance_across_A": 2.91, "interface_dipole_eV": 0.24}, "standard_errors": {}, "definitions": {"electron_barrier_eV": "The substrate's conduction edge less the Fermi level.", "hole_barrier_eV": "The Fermi level less the substrate's valence edge.", "work_of_separation_J_per_m2": "The energy to part the interface into two relaxed slabs, with the film still strained.", "shortest_distance_across_A": "The shortest distance between an atom of the substrate and one of the film.", "interface_dipole_eV": "How far joining raises the film's levels against the substrate's, from where a common vacuum level puts them."}, "search": ["the learned potential PET-MAD, with D3's dispersion, relaxed 32 placings, and has a work of separation of 0.83 J/m² for this one", "La₂O₃ ends, before relaxing and in one cell of its face, in O, La at 0.7 Å, O at 2.1 Å", "NbSe₂ ends, before relaxing and in one cell of its face, in Se, Nb at 1.7 Å"], "other_endings": [], "bonding": "shortest distance across 2.91 Å (Se–O, the film's atom first); contacts within 1.17 times their covalent radii and 0.7 Å of both atoms' shortest: Se–La 7.5 per nm² at 3.58–3.59 Å", "structure": {"cell_A": [[0.0, 6.797, 0.0], [-5.886, -3.398, 0.0], [0.0, 0.0, 43.2]], "symbols": "O La O La O O La O La O O La O La O O La O La O O La O La O O La O La O O La O La O O La O La O O La O La O Se Nb Se Se Nb Se Se Nb Se Se Nb Se Se Nb Se Se Nb Se Se Nb Se Se Nb Se", "substrate_atoms": 45, "positions_from_the_learned_potential_A": [[-3.93, 2.26, 7.23], [-1.96, 1.13, 7.86], [-3.92, 0.01, 9.39], [-3.93, 2.26, 10.89], [-1.96, 1.13, 11.56], [-3.92, 2.27, 13.33], [-1.96, 1.13, 13.98], [-3.92, 0.0, 15.48], [-3.92, 2.27, 16.97], [-1.96, 1.13, 17.62], [-3.85, 2.23, 19.37], [-1.97, 1.13, 20.13], [-4.29, -0.19, 21.54], [-4.01, 2.31, 23.15], [-1.96, 1.14, 22.75], [-0.0, 2.26, 7.23], [-3.93, 4.53, 7.86], [-5.88, -3.39, 9.39], [-0.0, 2.26, 10.89], [-3.92, 4.53, 11.56], [-0.0, 2.27, 13.33], [-3.92, -2.27, 13.98], [0.0, 0.0, 15.48], [-0.0, 2.27, 16.97], [-3.92, -2.27, 17.62], [-0.07, 2.22, 19.38], [-3.92, -2.26, 20.1], [-5.53, 3.18, 21.55], [-5.8, -1.08, 23.14], [-3.92, -2.26, 23.71], [-1.96, 5.66, 7.23], [-0.0, 4.53, 7.86], [-1.96, 3.4, 9.39], [-1.96, 5.66, 10.89], [-5.88, 1.13, 11.56], [-1.96, 5.66, 13.33], [-0.0, 4.53, 13.98], [-1.96, 3.4, 15.48], [-1.96, 5.66, 16.97], [-0.0, 4.53, 17.62], [-1.97, -1.05, 19.38], [-0.0, 4.53, 20.09], [-1.94, 3.82, 21.54], [-1.95, 5.57, 23.14], [-5.89, 1.13, 23.76], [-2.96, 2.86, 35.97], [-3.94, 1.16, 34.27], [-2.96, 2.86, 32.6], [-1.98, 1.13, 29.66], [-3.92, 1.14, 27.98], [-1.97, 1.13, 26.23], [-2.96, -0.53, 35.97], [-3.94, -2.23, 34.27], [-2.96, -0.53, 32.6], [-1.96, 4.53, 29.67], [-3.94, -2.26, 28.03], [-1.98, 4.53, 26.33], [-0.01, 4.56, 35.97], [-0.99, 2.86, 34.27], [-0.01, 4.56, 32.6], [-4.93, -0.55, 29.67], [-1.0, 2.82, 27.98], [-4.91, -0.57, 26.33], [-0.01, 1.17, 35.97], [-0.99, -0.53, 34.27], [-0.01, 1.17, 32.6], [-4.93, 2.82, 29.67], [-1.0, -0.55, 27.98], [-4.92, 2.85, 26.32]], "relaxed_positions_A": [[-3.93, 2.26, 7.23], [-1.96, 1.13, 7.86], [-3.92, 0.01, 9.39], [-3.93, 2.26, 10.89], [-1.96, 1.13, 11.56], [-3.92, 2.27, 13.33], [-1.96, 1.13, 13.98], [-3.92, 0.0, 15.48], [-3.92, 2.27, 16.97], [-1.96, 1.13, 17.62], [-3.91, 2.26, 19.4], [-1.96, 1.13, 20.08], [-3.99, -0.02, 21.53], [-3.96, 2.28, 23.04], [-1.96, 1.13, 23.5], [-0.0, 2.26, 7.23], [-3.93, 4.53, 7.86], [-5.88, -3.39, 9.39], [-0.0, 2.26, 10.89], [-3.92, 4.53, 11.56], [0.0, 2.27, 13.33], [-3.92, -2.27, 13.98], [0.0, 0.0, 15.48], [0.0, 2.27, 16.97], [-3.92, -2.27, 17.62], [-0.01, 2.25, 19.4], [-3.92, -2.27, 20.06], [-5.84, 3.35, 21.53], [-5.86, -1.11, 23.04], [-3.92, -2.27, 23.61], [-1.96, 5.66, 7.23], [-0.0, 4.53, 7.86], [-1.96, 3.4, 9.39], [-1.96, 5.66, 10.89], [-5.88, 1.13, 11.56], [-1.96, 5.66, 13.33], [0.0, 4.53, 13.98], [-1.96, 3.4, 15.48], [-1.96, 5.66, 16.97], [0.0, 4.53, 17.62], [-1.97, -1.12, 19.4], [0.0, 4.53, 20.06], [-1.95, 3.46, 21.53], [-1.96, 5.63, 23.04], [-5.89, 1.13, 23.66], [-2.95, 2.85, 36.2], [-3.93, 1.15, 34.5], [-2.95, 2.85, 32.83], [-1.97, 1.14, 29.86], [-3.87, 1.13, 28.12], [-1.97, 1.14, 26.4], [-2.95, -0.55, 36.2], [-3.93, -2.25, 34.5], [-2.95, -0.55, 32.83], [-1.96, 4.54, 29.78], [-3.93, -2.27, 28.13], [-1.97, 4.54, 26.45], [-0.01, 4.55, 36.2], [-0.99, 2.85, 34.5], [-0.0, 4.55, 32.83], [-4.92, -0.55, 29.78], [-1.04, 2.77, 28.12], [-4.92, -0.56, 26.45], [-0.01, 1.15, 36.2], [-0.99, -0.55, 34.5], [-0.0, 1.15, 32.83], [-4.92, 2.83, 29.78], [-1.03, -0.51, 28.12], [-4.92, 2.83, 26.45]], "largest_force_eV_per_A": 0.078}, "run_times": ["structure search with the learned potential PET-MAD and D3 (69 atoms): 115 s on 16 vCPUs (AMD EPYC).", "r²SCAN+rVV10 potentials and edges of a bulk crystal in our DFT code (5 atoms): 6 s on 16 vCPUs (AMD EPYC).", "HSE06 band edges of a bulk crystal in our DFT code (5 atoms): 7 s on 16 vCPUs (AMD EPYC).", "r²SCAN+rVV10 relaxation of a slab in our DFT code, 3 runs (24 to 69 atoms): 51 to 313 s each on 16 vCPUs (AMD EPYC, Intel Xeon).", "r²SCAN+rVV10 single point of a slab in our DFT code, 3 runs (24 to 69 atoms): 25 to 203 s each on 16 vCPUs (AMD EPYC, Intel Xeon)."]}